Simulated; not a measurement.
{"formula": "Fr4H3F", "space_group": "Pm-3m", "property": "relaxed structure and formation energy", "method": {"name": "r²SCAN+rVV10", "program": "dft", "known_error": "On compounds with a large volume per atom in our tests, it missed measured formation enthalpies by 0.06 eV per atom and volumes by 1.7% on average."}, "notes": ["A learned potential took the relaxation's first steps, and DFT finished it. No distortion of lower symmetry was looked for, except any that an order of spins or orbitals brings, so the crystal may be unstable against one.", "The values with spin–orbit coupling rest on a further run, with no atom moved. All the others leave it out.", "The hull is built from a list of measured and predicted phases of these elements, in the same method. Most of those were relaxed by a learned potential and then loosely by DFT, which in a few left the potential's cell as it was.", "The formation energy leaves out zero-point energy, which matters with so much hydrogen.", "A label such as Fr1 counts that element's sites, in the structure's order.", "The formation energy is relative to bcc Fr (a calculated form, as the solid has never been made), H₂ molecules and F₂ molecules.", "Our list of phases has no other structure of this formula, so none was compared.", "Nearly all the compounds of Fr from which the hull is built are copies of like elements' compounds, so a missing competing phase is likelier than usual.", "Francium has no stable isotope, so this crystal is radioactive.", "The gap in r²SCAN+rVV10 is typically 20 to 30% too narrow, by our tests."], "values": {"formation_energy_eV_per_atom": -0.872, "energy_above_hull_meV_per_atom": 5, "band_gap_eV": 2.07, "gap_is_direct": true, "least_direct_gap_eV": 2.07, "density_g_per_cm3": 6.11, "volume_Å3_per_atom": 31.03, "magnetic_order": "none", "formation_energy_with_spin_orbit_eV_per_atom": -0.877, "band_gap_with_spin_orbit_eV": 2.06, "least_direct_gap_with_spin_orbit_eV": 2.06, "dimensions_of_bonding": 3, "is_polar": false, "nearest_neighbours_Å": {"Fr–F": 3.14, "Fr–H": 3.14}, "neighbours": {"Fr1": "6 H at 3.14 Å [FrH₆ octahedron]", "Fr2": "4 H at 3.14 Å and 2 F at 3.14 Å (F–Fr–F 180°) [FrH₄F₂ octahedron]", "H": "6 Fr at 3.14 Å", "F": "6 Fr at 3.14 Å"}, "lowest_mixture_of_other_formulas": [{"formula": "FrH", "space_group": "Fm-3m", "share_of_atoms": 0.75, "formation_energy_eV_per_atom": -0.226, "structure_is_by_analogy": true}, {"formula": "FrF", "space_group": "Fm-3m", "share_of_atoms": 0.25, "formation_energy_eV_per_atom": -2.829, "structure_is_by_analogy": true}], "energy_above_that_mixture_meV_per_atom": 5}, "structure": {"cell": {"a": 6.285}, "sites": [["Fr", "1a", 0, 0, 0], ["Fr", "3c", 0, 0.5, 0.5], ["H", "3d", 0.5, 0, 0], ["F", "1b", 0.5, 0.5, 0.5]], "relaxed_in": "r²SCAN+rVV10", "before_relaxation": {"source": "a guess, made by putting other elements into another crystal's structure, with its cell estimated from like compounds, by learned potentials and a fit to DFT's volumes", "space_group": "Pm-3m", "cell": {"a": 6.427}, "sites": [["Fr", "1a", 0, 0, 0], ["Fr", "3c", 0, 0.5, 0.5], ["H", "3d", 0.5, 0, 0], ["F", "1b", 0.5, 0.5, 0.5]]}}, "notes_on_the_results": {"notes": ["The relaxed crystal is itself among the listed phases, one built by analogy with a form of Cs₄H₃F.", "No moments survive from a start with parallel spins.", "The band gap is direct, at R."]}, "run_times": {"relaxation_and_ground_state": ["The learned potential PET-MAD, first guess at the structure, which DFT may not use (8 atoms): 9 s on 4 vCPUs (AMD EPYC).", "r²SCAN+rVV10 single point, 3 runs (8 atoms): from 18 s (32 k-points) to 28 s (256 k-points) on 4 vCPUs, summing to 70 s.", "r²SCAN+rVV10 relaxation (8 atoms, 54 k-points, 3 steps): 37 s on 4 vCPUs (Intel Xeon).", "r²SCAN+rVV10 single point with band energies, 2 runs (8 atoms, 54 k-points): 10 s (bands at 2 k-points) and 19 s (bands at 19 k-points) on 4 vCPUs.", "r²SCAN+rVV10+SOC single point with band energies (8 atoms, 32 k-points, bands at 6 k-points): 48 s on 4 vCPUs (AMD EPYC).", "Together these used 13 vCPU-minutes."]}}